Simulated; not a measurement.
{"subject": "Diffusion of Cl in place of Al, with one Al vacancy, along the Σ5 (310)[001] symmetric tilt boundary of RhAl (CsCl type)", "series": ["Vacancies, alone or with a guest, diffusing along the Σ5 (310)[001] symmetric tilt boundary of RhAl (CsCl type), in which the moving element changes", "Diffusion of Cl in place of Al, with one Al vacancy, along grain boundaries of RhAl (CsCl type), in which the boundary changes"], "method": "Plane-wave PAW r²SCAN, at a cutoff of 450 eV, with no spin–orbit coupling, zero-point energy, tunnelling or entropy. The periodic cell has 156 sites and one defect, 8.9 Å from its images. Its size is fixed, as are the atoms at its second boundary, 12.7 Å away. The perfect crystal's cell has 128 sites, and meshes that are about as dense. The perfect crystal's lowest form was also relaxed in r²SCAN in a cell of 432 sites. That changes its lowest energy by -0.18 eV in r²SCAN, and the segregation energies count from there. PBEsol and RPBE take r²SCAN's change. The perfect crystal's barriers are still the smaller cell's. A learned potential proposed the defect's forms and the hops between them, some of several atoms at once, within about 4.5 Å of the boundary. An optimiser of ours then relaxed on r²SCAN's forces the forms that might be lowest, and the forms and saddles of the lowest routes, aiming at 0.03 eV/Å, on 5 k-points and with a Gaussian smearing of 0.25 eV. Those runs had no spin. It passed by those of the host's hops that the potential, corrected by the case's DFT results, put about 0.3 eV or more under their route's top. Hops in which atoms pass from site to site in a ring round the cell, or that take an antisite about half its width from the rest of the defect, were left out. Each relaxed hop was traced from end to end, in steps that move no atom by more than about 1 Å, so a short one may have no points but its ends and its top. No frequencies were calculated. Each energy is a single point on 27 k-points, with a search for lower electronic states, extrapolated from a smearing of 0.15 eV. There the program solves a few k-points and interpolates to the rest, and the search's trials take a coarser mesh. The other methods are such single points on r²SCAN's deciding structures, on 27 k-points, scaled to their own volume of RhAl: PBEsol (390 eV, lengths × 0.9977) and RPBE (390 eV, lengths × 1.0142). Lengths, charges and moments are r²SCAN's. A route is a chain of hops that carries Cl on without end, at least partly along the named direction, and its migration barrier is its highest point over that defect's lowest form. A guest and its vacancy or extra atom travel together, within about half the cell's width, so routes on which they part are left out. Of the host's atoms only Al was sent from site to site, so forms and routes with antisites weren't sought, though any that turned up count. They could raise or lower the barrier. Each migration barrier counts from the lowest state in its own cell, so where the boundary binds the mover it can have a higher one than the crystal and still carry more.", "known_errors": "In random cases without a gap, a second search, twice as hard and on another potential, changed the easiest direction's value by 0.03 eV on average (2% of the mean value), and by over 0.1 eV in 4 of 32, and the other direction's by 0.02 eV on average (1% of the mean value), and by over 0.1 eV in 3 of 32. In tests, mostly of metals' grain boundaries, a new search in a cell of about twice the area changed the easiest direction's value by 0.15 eV on average (8% of the mean value), and by over 0.1 eV in 7 of 12, and the other direction's by 0.13 eV on average (6% of the mean value), and by over 0.1 eV in 3 of 11. One ordered boundary or interface at 0 K isn't a real one, which is more disordered and has many routes. ", "lab_check": "Too few measurements could be compared to pass or fail our migration barriers in conducting compounds. The mean error of r²SCAN was 1.56 eV for 3 loosely measured activation energies of guests in films of TiN (205% of their size, with all of ours too high). Such measurements disagree widely, and a film may have open gaps between its grains.", "clean_boundary": {"method": "r²SCAN", "crystal": "CsCl type", "sigma": 5, "disorientation_deg": 36.87, "energy_J_m2": 1.503, "excess_volume_A": 0.47, "work_of_separation_J_m2": 3.5, "roomiest_hole_radius_A": 2.24, "roomiest_hole_radius_in_the_bulk_A": 1.67, "repeat_in_coincidence_cells": 1, "found_by": "A search of 1,000 trials on interatomic potentials, ranked by the learned PET-MAD, varied the grains' slide, the boundary's number of atoms and its repeat, at the crystal's composition. r²SCAN relaxed the lowest candidates, and this is the lowest of those that ended soundly, or the simplest that ties with it."}, "in_the_perfect_crystal": [{"defect": "Cl in place of Al, with one Al vacancy", "searched": {"PET-MAD": {"starts": 20, "forms": 4, "paths": 4}, "r²SCAN": {"forms": 2, "paths": 2}}, "forms": [{"form": "A", "Cl": {"neighbours_A": {"Rh": [2.35, 2.36, 2.36, 2.36]}, "next_atom_beyond_those_A": 3.09, "Voronoi_volume_A3": 16.2, "from_the_nearest_Al_site_A": 0.81, "Bader_charge_e": -0.5}, "emptiest_Al_site_before_it_was_emptied": {"neighbours_A": {"Rh": [2.58, 2.58, 2.58, 2.58, 2.58, 2.58, 2.58, 2.58], "Al": [2.98, 2.98, 2.98, 2.98, 2.98, 2.98]}, "next_atom_beyond_those_A": 4.21, "Voronoi_volume_A3": 13.2}, "nearest_atom_to_that_site_now_A": 2.16, "Cl_to_that_A": 2.16, "over_the_lowest_form_eV": {"r²SCAN": 0.0}}, {"form": "B", "Cl": {"neighbours_A": {"Rh": [2.58, 2.58, 2.67, 2.67, 2.68, 2.68, 2.75, 2.75], "Al": [2.93, 2.94, 2.96, 2.96, 3.04, 3.05]}, "next_atom_beyond_those_A": 4.15, "Voronoi_volume_A3": 14.2, "from_the_nearest_Al_site_A": 0.1, "Bader_charge_e": -0.52}, "emptiest_Al_site_before_it_was_emptied": {"neighbours_A": {"Rh": [2.58, 2.58, 2.58, 2.58, 2.58, 2.58, 2.58, 2.58], "Al": [2.98, 2.98, 2.98, 2.98, 2.98, 2.98]}, "next_atom_beyond_those_A": 4.21, "Voronoi_volume_A3": 13.2}, "nearest_atom_to_that_site_now_A": 2.55, "Cl_to_that_A": 4.12, "over_the_lowest_form_eV": {"r²SCAN": 0.79}}], "main_hops": [{"hop": 1, "between_forms": ["A", "A"], "atoms_that_move_A": [["Cl", 1.35]], "Cl_at_the_top": {"neighbours_A": {"Rh": [2.31, 2.32, 2.32, 2.32]}, "next_atom_beyond_those_A": 3.29, "Voronoi_volume_A3": 17.4, "Bader_charge_e": -0.51}, "top_over_its_two_ends_eV": {"r²SCAN": [0.09, 0.09]}, "top_over_the_lowest_form_eV": {"r²SCAN": 0.09}}, {"hop": 2, "between_forms": ["A", "B"], "atoms_that_move_A": [["Al", 2.89]], "Al_at_the_top": {"neighbours_A": {"Rh": [2.31, 2.31, 2.36, 2.36], "Cl": [2.5]}, "next_atom_beyond_those_A": 3.25, "Voronoi_volume_A3": 16.6, "Bader_charge_e": 2.06}, "top_over_its_two_ends_eV": {"r²SCAN": [2.28, 1.49]}, "top_over_the_lowest_form_eV": {"r²SCAN": 2.28}}], "lowest_route_in_any_direction": {"hops_in_a_repeat": 5, "repeat_A": 2.98, "highest_hop": 2, "migration_barrier_eV": {"r²SCAN": 2.28, "PBEsol": 2.15, "RPBE": 1.99}}}], "at_the_boundary": [{"defect": "Cl in place of Al, with one Al vacancy", "searched": {"PET-MAD": {"starts": 91, "forms": 80, "paths": 158}, "r²SCAN": {"forms": 20, "paths": 14, "further_tops_looked_at": 7}}, "forms": [{"form": "A", "Cl": {"height_A": 0.81, "neighbours_A": {"Rh": [2.36, 2.47, 2.48], "Al": [2.44, 2.44]}, "next_atom_beyond_those_A": 3.31, "Voronoi_volume_A3": 17.3, "from_the_nearest_Al_site_A": 1.57}, "emptiest_Al_site_before_it_was_emptied": {"height_A": 1.3, "neighbours_A": {"Rh": [2.5, 2.5, 2.53, 2.53, 2.62, 2.62], "Al": [2.6, 2.84, 2.9, 2.98, 2.98, 3.13]}, "next_atom_beyond_those_A": 3.96, "Voronoi_volume_A3": 14.2}, "nearest_atom_to_that_site_now_A": 1.57, "Cl_to_that_A": 1.57, "over_the_lowest_form_eV": {"r²SCAN": 0.0}}, {"form": "B", "Cl": {"height_A": 0.01, "neighbours_A": {"Rh": [2.43, 2.43]}, "next_atom_beyond_those_A": 2.91, "Voronoi_volume_A3": 19.6, "from_the_nearest_Al_site_A": 1.29}, "emptiest_Al_site_before_it_was_emptied": {"height_A": 1.3, "neighbours_A": {"Rh": [2.5, 2.5, 2.53, 2.53, 2.62, 2.62], "Al": [2.6, 2.84, 2.9, 2.98, 2.98, 3.13]}, "next_atom_beyond_those_A": 3.96, "Voronoi_volume_A3": 14.2}, "nearest_atom_to_that_site_now_A": 1.31, "Cl_to_that_A": 1.31, "over_the_lowest_form_eV": {"r²SCAN": 0.83}}, {"form": "C", "Cl": {"height_A": 0.71, "neighbours_A": {"Al": [2.26, 2.28], "Rh": [2.33, 2.35]}, "next_atom_beyond_those_A": 3.22, "Voronoi_volume_A3": 16.3, "from_the_nearest_Al_site_A": 1.27}, "emptiest_Al_site_before_it_was_emptied": {"height_A": 1.3, "neighbours_A": {"Rh": [2.5, 2.5, 2.53, 2.53, 2.62, 2.62], "Al": [2.6, 2.84, 2.9, 2.98, 2.98, 3.13]}, "next_atom_beyond_those_A": 3.96, "Voronoi_volume_A3": 14.2}, "nearest_atom_to_that_site_now_A": 2.27, "Cl_to_that_A": 3.8, "over_the_lowest_form_eV": {"r²SCAN": 1.06}}, {"form": "D", "Cl": {"height_A": 0.01, "neighbours_A": {"Rh": [2.46, 2.46, 2.47, 2.47, 2.48, 2.48]}, "next_atom_beyond_those_A": 3.34, "Voronoi_volume_A3": 17.3, "from_the_nearest_Al_site_A": 2.0}, "emptiest_Al_site_before_it_was_emptied": {"height_A": 1.94, "neighbours_A": {"Rh": [2.51, 2.51, 2.64, 2.64, 2.69, 2.69, 2.71, 2.71], "Al": [2.9, 2.98, 2.98, 3.01, 3.16]}, "next_atom_beyond_those_A": 3.88, "Voronoi_volume_A3": 14.4}, "nearest_atom_to_that_site_now_A": 2.01, "Cl_to_that_A": 2.01, "over_the_lowest_form_eV": {"r²SCAN": 1.84}}, {"form": "E", "Cl": {"height_A": 1.09, "neighbours_A": {"Rh": [2.32, 2.32, 2.55, 2.55]}, "next_atom_beyond_those_A": 3.11, "Voronoi_volume_A3": 16.4, "from_the_nearest_Al_site_A": 0.92}, "emptiest_Al_site_before_it_was_emptied": {"height_A": 0.0, "neighbours_A": {"Rh": [2.69, 2.69, 2.69, 2.69, 2.73, 2.73, 2.73, 2.73], "Al": [2.98, 2.98, 3.13, 3.13, 3.2, 3.2]}, "next_atom_beyond_those_A": 4.21, "Voronoi_volume_A3": 15.7}, "nearest_atom_to_that_site_now_A": 2.61, "Cl_to_that_A": 3.56, "over_the_lowest_form_eV": {"r²SCAN": 2.79}}, {"form": "F", "Cl": {"height_A": 1.15, "neighbours_A": {"Rh": [2.34, 2.34, 2.52, 2.53]}, "next_atom_beyond_those_A": 3.07, "Voronoi_volume_A3": 16.4, "from_the_nearest_Al_site_A": 0.82}, "emptiest_Al_site_before_it_was_emptied": {"height_A": 3.06, "neighbours_A": {"Rh": [2.47, 2.47, 2.59, 2.59, 2.6, 2.6, 2.61, 2.61], "Al": [2.95, 2.98, 2.98, 2.98, 3.01, 3.2]}, "next_atom_beyond_those_A": 4.18, "Voronoi_volume_A3": 13.2}, "nearest_atom_to_that_site_now_A": 2.41, "Cl_to_that_A": 4.92, "over_the_lowest_form_eV": {"r²SCAN": 2.86}}], "main_hops": [{"hop": 1, "between_forms": ["C", "B"], "atoms_that_move_A": [["Al", 2.88], ["Cl", 1.28]], "Cl_at_the_top": {"height_A": 0.07, "neighbours_A": {"Al": [2.33, 2.48], "Rh": [2.51, 2.63]}, "next_atom_beyond_those_A": 2.94, "Voronoi_volume_A3": 17.8}, "top_over_its_two_ends_eV": {"r²SCAN": [0.67, 0.91]}, "top_over_the_lowest_form_eV": {"r²SCAN": 1.74}}, {"hop": 2, "between_forms": ["D", "F"], "atoms_that_move_A": [["Al", 2.97], ["Cl", 1.19]], "Cl_at_the_top": {"height_A": 0.83, "neighbours_A": {"Rh": [2.36, 2.36, 2.48, 2.48]}, "next_atom_beyond_those_A": 3.08, "Voronoi_volume_A3": 17.1}, "top_over_its_two_ends_eV": {"r²SCAN": [2.62, 1.59]}, "top_over_the_lowest_form_eV": {"r²SCAN": 4.46}}, {"hop": 3, "between_forms": ["F", "E"], "atoms_that_move_A": [["Al", 3.11]], "Al_at_the_top": {"height_A": 1.56, "neighbours_A": {"Rh": [2.28, 2.28, 2.34, 2.34]}, "next_atom_beyond_those_A": 3.14, "Voronoi_volume_A3": 18.0}, "top_over_its_two_ends_eV": {"r²SCAN": [1.93, 2.0]}, "top_over_the_lowest_form_eV": {"r²SCAN": 4.8}}], "lowest_route_along_[001]": {"hops_in_a_repeat": 4, "repeat_A": {"[001]": 2.98, "[1-30]": 0.0}, "highest_hop": 1, "migration_barrier_eV": {"r²SCAN": 1.74, "PBEsol": 1.73, "RPBE": 1.43}}, "lowest_route_along_[1-30]": {"hops_in_a_repeat": 13, "repeat_A": {"[001]": 2.98, "[1-30]": 9.42}, "highest_hop": 3, "migration_barrier_eV": {"r²SCAN": 4.8, "PBEsol": 4.8, "RPBE": 4.26}}}], "result": {"in the perfect crystal": {"migration_barrier_eV": {"r²SCAN": 2.28, "PBEsol": 2.15, "RPBE": 1.99}}, "along [001]": {"migration_barrier_eV": {"r²SCAN": 1.74, "PBEsol": 1.73, "RPBE": 1.43}}, "along [1-30]": {"migration_barrier_eV": {"r²SCAN": 4.8, "PBEsol": 4.8, "RPBE": 4.26}}, "segregation_energy_eV_negative_if_bound": {"r²SCAN": -2.62, "PBEsol": -2.48, "RPBE": -2.21}, "easiest_top_over_the_lowest_state_in_the_perfect_crystal_eV": {"r²SCAN": -0.88, "PBEsol": -0.75, "RPBE": -0.78}, "easiest_direction_less_the_perfect_crystal_eV": {"r²SCAN": -0.55, "PBEsol": -0.42, "RPBE": -0.57}, "agreement": "The methods agree on the sign. In r²SCAN, PBEsol and RPBE the migration barrier is lower along the boundary. They span 0.15 eV, or 26% of the largest.", "with_the_segregation_energy_counted": {"about": "That difference plus the segregation energy is the change in the activation energy of the flux that this defect carries, while it's dilute and in equilibrium with the perfect crystal. A strongly bound one soon fills its sites, and then gains less. Another defect may carry more.", "easiest_direction_less_the_perfect_crystal_eV": {"r²SCAN": -3.16, "PBEsol": -2.9, "RPBE": -2.78}, "agreement": "The methods agree on the sign. In r²SCAN, PBEsol and RPBE that flux has a lower activation energy along the boundary. They span 0.38 eV, or 12% of the largest."}, "log10_rates": {"about": "The common logarithm of (kT/h) exp(−E/kT), per second, with that migration barrier as E. The prefactor is assumed, and entropies and correlation are left out, so it may be off by a few powers of ten. It's for a defect that is already there.", "at_100_C": {"easiest direction": {"r²SCAN": -10.6, "PBEsol": -10.5, "RPBE": -6.4, "spread": 4.2}, "perfect crystal": {"r²SCAN": -17.9, "PBEsol": -16.1, "RPBE": -14.0, "spread": 3.9}}, "at_400_C": {"easiest direction": {"r²SCAN": 0.1, "PBEsol": 0.2, "RPBE": 2.4, "spread": 2.3}, "perfect crystal": {"r²SCAN": -3.9, "PBEsol": -2.9, "RPBE": -1.8, "spread": 2.1}}}}, "structures": {"of": "Cl in place of Al, with one Al vacancy, at the boundary, relaxed in r²SCAN", "cell_A": [[8.9356, 0.0, 0.0], [0.0, 9.419, 0.0], [0.0, 0.0, 25.4271]], "boundary_at_z_A": 12.71, "symbols": "Rh Rh Rh Rh Rh Rh Rh Rh Rh Al Al Al Al Al Al Al Al Al Al Al Al Al Al Al Rh Rh Rh Rh Rh Rh Rh Rh Rh Rh Rh Rh Rh Rh Rh Rh Rh Rh Rh Rh Rh Rh Rh Rh Rh Rh Rh Rh Rh Rh Rh Rh Rh Rh Rh Rh Rh Rh Rh Rh Rh Rh Rh Rh Rh Rh Rh Rh Rh Rh Rh Rh Rh Rh Rh Rh Rh Rh Rh Rh Rh Rh Rh Rh Rh Rh Rh Rh Rh Al Al Al Al Al Al Al Al Al Al Al Al Al Al Al Al Al Al Al Al Al Al Al Al Al Al Al Al Al Al Al Al Al Al Al Al Al Al Al Al Al Al Al Al Al Al Al Al Al Al Al Al Al Al Al Al Al Al Al Al Al Cl", "lowest_form_A": [[0.0, 4.36, 0.0], [0.0, 1.32, 1.29], [0.0, 1.32, 24.13], [2.98, 4.36, 0.0], [2.98, 1.32, 1.29], [2.98, 1.32, 24.13], [5.96, 4.36, 0.0], [5.96, 1.32, 1.29], [5.96, 1.32, 24.13], [1.49, 8.92, 0.0], [1.49, 6.07, 1.3], [1.49, 3.24, 1.94], [1.49, 3.24, 23.49], [1.49, 6.07, 24.12], [4.47, 8.92, 0.0], [4.47, 6.07, 1.3], [4.47, 3.24, 1.94], [4.47, 3.24, 23.49], [4.47, 6.07, 24.12], [7.45, 8.92, 0.0], [7.45, 6.07, 1.3], [7.45, 3.24, 1.94], [7.45, 3.24, 23.49], [7.45, 6.07, 24.12], [0.0, 7.96, 2.08], [0.0, 5.1, 3.06], [-0.0, 2.34, 4.03], [0.0, 8.92, 4.96], [-0.0, 6.09, 5.88], [-0.0, 3.28, 6.87], [-0.0, 0.46, 7.77], [-0.0, 7.05, 8.7], [0.02, 4.27, 9.68], [-0.01, 1.4, 10.68], [-0.01, 8.02, 11.44], [-0.03, 5.26, 12.79], [-0.01, 8.12, 14.0], [0.02, 1.52, 14.68], [0.01, 4.32, 15.75], [-0.0, 7.11, 16.73], [0.0, 0.52, 17.63], [0.0, 3.32, 18.54], [0.0, 6.13, 19.55], [0.0, 8.96, 20.46], [0.0, 2.37, 21.39], [-0.0, 5.11, 22.36], [-0.0, 7.97, 23.34], [2.98, 7.96, 2.09], [2.98, 5.1, 3.06], [2.98, 2.34, 4.03], [2.98, 8.92, 4.97], [2.98, 6.09, 5.87], [2.98, 3.27, 6.86], [2.98, 0.46, 7.77], [2.98, 7.04, 8.7], [2.98, 4.23, 9.63], [2.98, 1.31, 10.56], [2.98, 7.99, 11.42], [2.98, 5.54, 12.89], [2.98, 8.11, 14.0], [2.98, 1.51, 14.72], [2.98, 4.31, 15.7], [2.98, 7.11, 16.73], [2.98, 0.52, 17.65], [2.98, 3.33, 18.54], [2.98, 6.13, 19.55], [2.98, 8.96, 20.46], [2.98, 2.37, 21.39], [2.98, 5.11, 22.36], [2.98, 7.97, 23.34], [5.96, 7.96, 2.08], [5.96, 5.1, 3.06], [5.96, 2.34, 4.03], [5.96, 8.92, 4.96], [5.96, 6.09, 5.88], [5.96, 3.28, 6.87], [5.96, 0.46, 7.77], [5.96, 7.05, 8.7], [5.94, 4.27, 9.68], [5.97, 1.4, 10.68], [5.96, 8.02, 11.44], [5.99, 5.26, 12.79], [5.97, 8.12, 14.0], [5.94, 1.52, 14.68], [5.95, 4.32, 15.75], [5.96, 7.11, 16.73], [5.96, 0.52, 17.63], [5.96, 3.33, 18.54], [5.96, 6.13, 19.55], [5.96, 8.96, 20.46], [5.96, 2.37, 21.39], [5.96, 5.11, 22.36], [5.96, 7.97, 23.34], [1.49, 0.44, 3.06], [1.49, 7.04, 3.99], [1.49, 4.19, 4.97], [1.49, 1.4, 5.9], [1.49, 7.98, 6.86], [1.5, 5.17, 7.81], [1.46, 2.34, 8.8], [1.48, 8.93, 9.68], [1.46, 6.09, 10.75], [1.5, 0.4, 12.68], [1.44, 3.45, 13.79], [1.46, 6.22, 14.74], [1.5, 9.04, 15.74], [1.5, 2.39, 16.61], [1.5, 5.23, 17.63], [1.49, 8.03, 18.58], [1.49, 1.44, 19.53], [1.49, 4.22, 20.46], [1.49, 7.07, 21.45], [1.49, 0.46, 22.36], [4.47, 0.44, 3.07], [4.47, 7.04, 3.99], [4.47, 4.19, 4.97], [4.47, 1.4, 5.9], [4.47, 7.98, 6.86], [4.46, 5.17, 7.81], [4.5, 2.34, 8.8], [4.48, 8.93, 9.68], [4.49, 6.09, 10.75], [4.46, 0.4, 12.68], [4.52, 3.45, 13.79], [4.5, 6.22, 14.74], [4.46, 9.04, 15.74], [4.46, 2.39, 16.61], [4.46, 5.23, 17.63], [4.47, 8.03, 18.58], [4.47, 1.44, 19.53], [4.47, 4.22, 20.45], [4.47, 7.07, 21.45], [4.47, 0.46, 22.36], [7.45, 0.44, 3.06], [7.45, 7.04, 3.99], [7.45, 4.19, 4.97], [7.45, 1.4, 5.89], [7.45, 7.98, 6.85], [7.45, 5.16, 7.84], [7.45, 2.34, 8.79], [7.44, 8.99, 9.7], [7.45, 6.12, 10.73], [7.44, 3.37, 11.4], [7.45, 0.49, 12.67], [7.45, 3.44, 13.97], [7.45, 6.21, 14.7], [7.45, 9.04, 15.74], [7.45, 2.38, 16.62], [7.45, 5.23, 17.63], [7.45, 8.04, 18.58], [7.45, 1.44, 19.53], [7.45, 4.22, 20.45], [7.45, 7.07, 21.45], [7.45, 0.46, 22.36], [2.98, 3.26, 11.91]], "top_of_the_easiest_route_A": [[0.0, 4.36, 0.0], [0.0, 1.32, 1.29], [0.0, 1.32, 24.13], [2.98, 4.36, 0.0], [2.98, 1.32, 1.29], [2.98, 1.32, 24.13], [5.96, 4.36, 0.0], [5.96, 1.32, 1.29], [5.96, 1.32, 24.13], [1.49, 8.92, 0.0], [1.49, 6.07, 1.3], [1.49, 3.24, 1.94], [1.49, 3.24, 23.49], [1.49, 6.07, 24.12], [4.47, 8.92, 0.0], [4.47, 6.07, 1.3], [4.47, 3.24, 1.94], [4.47, 3.24, 23.49], [4.47, 6.07, 24.12], [7.45, 8.92, 0.0], [7.45, 6.07, 1.3], [7.45, 3.24, 1.94], [7.45, 3.24, 23.49], [7.45, 6.07, 24.12], [0.0, 7.96, 2.08], [0.0, 5.09, 3.06], [0.0, 2.34, 4.03], [0.0, 8.91, 4.96], [0.0, 6.08, 5.87], [0.01, 3.27, 6.86], [0.01, 0.45, 7.76], [0.01, 7.02, 8.69], [0.04, 4.25, 9.67], [0.01, 1.41, 10.7], [0.02, 8.01, 11.43], [-0.03, 5.23, 12.78], [0.0, 8.11, 14.01], [-0.02, 1.52, 14.7], [-0.02, 4.35, 15.79], [-0.01, 7.12, 16.74], [-0.01, 0.53, 17.65], [-0.01, 3.34, 18.56], [-0.01, 6.14, 19.55], [-0.01, 8.96, 20.47], [-0.01, 2.37, 21.4], [-0.0, 5.12, 22.36], [-0.0, 7.97, 23.35], [2.98, 7.96, 2.08], [2.98, 5.09, 3.06], [2.98, 2.34, 4.02], [2.99, 8.91, 4.95], [2.99, 6.08, 5.86], [2.99, 3.26, 6.86], [2.99, 0.43, 7.73], [2.99, 7.01, 8.68], [3.01, 4.24, 9.64], [2.94, 1.25, 10.51], [2.95, 7.95, 11.39], [2.87, 5.38, 12.79], [2.95, 8.1, 14.01], [2.9, 1.52, 14.77], [2.97, 4.34, 15.76], [2.97, 7.13, 16.73], [2.97, 0.54, 17.65], [2.97, 3.34, 18.57], [2.97, 6.15, 19.56], [2.97, 8.96, 20.46], [2.97, 2.37, 21.4], [2.98, 5.12, 22.37], [2.98, 7.97, 23.35], [5.96, 7.96, 2.09], [5.96, 5.09, 3.06], [5.96, 2.34, 4.02], [5.96, 8.92, 4.97], [5.97, 6.08, 5.87], [5.97, 3.26, 6.86], [5.97, 0.46, 7.78], [5.98, 7.03, 8.69], [5.98, 4.25, 9.67], [5.98, 1.41, 10.63], [5.98, 8.0, 11.41], [6.04, 5.31, 12.73], [5.95, 8.11, 14.01], [5.96, 1.51, 14.86], [5.94, 4.35, 15.78], [5.94, 7.13, 16.73], [5.94, 0.54, 17.65], [5.94, 3.34, 18.58], [5.95, 6.15, 19.56], [5.95, 8.97, 20.46], [5.95, 2.37, 21.4], [5.95, 5.12, 22.37], [5.96, 7.97, 23.34], [1.49, 0.44, 3.06], [1.49, 7.04, 3.98], [1.5, 4.18, 4.96], [1.5, 1.39, 5.88], [1.5, 7.96, 6.84], [1.5, 5.16, 7.79], [1.49, 2.33, 8.8], [1.46, 8.9, 9.64], [1.48, 6.04, 10.75], [1.52, 0.48, 12.68], [1.41, 3.49, 13.98], [1.47, 6.21, 14.74], [1.48, 9.07, 15.74], [1.48, 2.4, 16.64], [1.5, 5.25, 17.63], [1.48, 8.04, 18.57], [1.48, 1.45, 19.54], [1.48, 4.23, 20.46], [1.48, 7.08, 21.45], [1.49, 0.46, 22.36], [4.47, 0.44, 3.06], [4.47, 7.04, 3.98], [4.47, 4.18, 4.96], [4.48, 1.39, 5.89], [4.48, 7.96, 6.85], [4.49, 5.16, 7.8], [4.48, 2.34, 8.8], [4.5, 8.88, 9.65], [4.48, 6.02, 10.79], [2.73, 3.19, 11.81], [4.41, 0.16, 12.59], [4.47, 6.13, 14.65], [4.44, 9.04, 15.74], [4.44, 2.44, 16.61], [4.45, 5.25, 17.64], [4.46, 8.04, 18.58], [4.46, 1.46, 19.54], [4.46, 4.23, 20.47], [4.46, 7.08, 21.45], [4.46, 0.46, 22.36], [7.45, 0.44, 3.06], [7.45, 7.04, 3.98], [7.45, 4.18, 4.97], [7.45, 1.39, 5.89], [7.45, 7.97, 6.86], [7.46, 5.14, 7.83], [7.47, 2.32, 8.79], [7.47, 8.98, 9.7], [7.47, 6.1, 10.73], [7.53, 3.38, 11.43], [7.5, 0.4, 12.68], [7.42, 3.48, 14.03], [7.43, 6.21, 14.69], [7.44, 9.05, 15.74], [7.44, 2.4, 16.66], [7.41, 5.25, 17.64], [7.43, 8.04, 18.57], [7.44, 1.45, 19.54], [7.44, 4.23, 20.46], [7.44, 7.08, 21.45], [7.44, 0.46, 22.36], [4.88, 2.43, 12.79]]}, "run_times": ["search for forms and paths on the learned potential PET-MAD (155 atoms): 1,760 s on 16 vCPUs (Intel Xeon).", "r²SCAN relaxations of forms, paths and saddles in the DFT code, 40 runs (127 to 155 atoms): 213 to 2,345 s each on 8 vCPUs (AMD EPYC, AMD EPYC 9755, Intel Xeon, Intel Xeon 6975P-C).", "search for forms and paths on the learned potential PET-MAD, 9 runs (127 to 155 atoms): 3 to 791 s each on 8 vCPUs (AMD EPYC, Intel Xeon).", "r²SCAN single point, with a search for lower electronic states, in the DFT code, 16 runs (127 to 432 atoms): 33 to 135 s each on one H100.", "PBEsol stresses of the perfect crystal, for its lattice, in the DFT code (2 atoms): 10 s on 16 vCPUs (AMD EPYC).", "PBEsol single point, with a search for lower electronic states, in the DFT code, 7 runs (127 to 156 atoms): 19 to 27 s each on one H100.", "RPBE stresses of the perfect crystal, for its lattice, in the DFT code (2 atoms): 8 s on 16 vCPUs (AMD EPYC).", "RPBE single point, with a search for lower electronic states, in the DFT code, 7 runs (127 to 156 atoms): 19 to 25 s each on one H100.", "r²SCAN single point, with a search for lower electronic states, in the DFT code (156 atoms): 38 s on one H200.", "r²SCAN single point, with a search for lower electronic states, in the DFT code (128 atoms): 207 s on 16 vCPUs (AMD EPYC).", "r²SCAN relaxation (127 atoms): 154 s on 8 vCPUs (AMD EPYC).", "r²SCAN relaxation (431 atoms): 17 s on one H100."]}